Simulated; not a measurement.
{"property": "segregation of a dopant, solute or vacancy to a planar fault", "host": "ZnTe", "host_structure": "zinc-blende", "fault": "coherent twin boundary on (1 1 1)", "guest": "interstitial Cu, at a charge of +1", "series": ["Interstitials at the coherent twin boundary on (1 1 1) in zinc-blende ZnTe"], "definition": "A segregation energy is that of the cell with the guest at a site, less that with it at the reference, 7.0 Å from the fault's middle. A negative one means that the fault binds the guest. The twin is a rotated one, which keeps the crystal's polarity. The cell has a uniform background of opposite charge, and no free carriers. The record is for this charge alone, which needn't be the stable one. The fault is polar: in r²SCAN an electron's potential energy steps by −0.009 eV across it, as the height rises towards the cation face. So a positive guest lies 0.009 eV higher anywhere above the fault, until free carriers screen the step. Its energies are shifted to count from the crystal on the other side, with the repeated cell's own field taken out. Every method takes r²SCAN's step, so they agree more than they otherwise would.", "method": "r²SCAN, with plane waves and PAW, in a fixed periodic cell of 240 sites, in which the faults lie 18 Å apart and the guest 15.0 Å from its images. The learned potential PET-MAD, which knows no charge, relaxed 25 starts, in the empty spheres and bonds near the fault and far from it. r²SCAN relaxed every atom from 20 starts, among them the potential's lowest forms, shaken and without symmetry. The plane waves faded out smoothly about a cutoff of 450 eV, with Gaussian smearing of 0.01 eV, and energies are taken to zero width. The k-mesh was 2×2×1, shifted off Γ. The DFT code's search for lower electronic states ran on each final structure, and included magnetic ones. HSE06 and PBEsol repeated the main sites as single points on r²SCAN's structures, at 360 and 360 eV. The structures were scaled by 0.992 for PBEsol, which brings the pure host to that functional's own volume. There is no spin–orbit coupling, and no vibration or temperature. Neighbours are listed out to 3.23 Å, or to 1.22 times the nearest one's distance if that is more.", "known_errors": "No segregation energy has been checked against a measurement. Wider or longer cells moved ten guests' energies by 0.003 eV (3%) on average, and at most by 0.019. A search with about three times the starts, and harder shakes, changed one of 32 cases drawn at random by over 0.01 eV: an interstitial H, by 0.08. None of those guests had a lone pair.", "segregation_energy_on_the_lowest_site_found_in_the_fault's_own_layers_eV": {"r2SCAN": -0.045, "HSE06": -0.023, "PBEsol": -0.052}, "agreement": "The methods agree on the sign. They span 0.029, or 72% of their mean size.", "sites": [{"height_ang": 0.05, "segregation_energy_eV": {"r2SCAN": -0.045, "HSE06": -0.023, "PBEsol": -0.052}, "r2SCAN": {"neighbours_ang": "1 Zn at 2.502, 1 Te at 2.544, 2 Te at 2.598, 2 Zn at 2.651", "bader_charge_e": 0.19, "gap_on_a_mesh_that_misses_the_band_edges_eV": 2.08}}, {"height_ang": 1.68, "segregation_energy_eV": {"r2SCAN": -0.031}, "r2SCAN": {"neighbours_ang": "3 Te at 2.589, 3 Zn at 2.629", "bader_charge_e": 0.2, "gap_on_a_mesh_that_misses_the_band_edges_eV": 2.0}}, {"height_ang": -1.86, "segregation_energy_eV": {"r2SCAN": -0.006}, "r2SCAN": {"neighbours_ang": "3 Te at 2.591, 3 Zn at 2.628", "bader_charge_e": 0.21, "gap_on_a_mesh_that_misses_the_band_edges_eV": 1.96}}, {"height_ang": -3.14, "segregation_energy_eV": {"r2SCAN": 0.105}, "r2SCAN": {"neighbours_ang": "1 Te at 2.659, 3 Te at 2.692, 3 Zn at 3.069, 3 Zn at 3.131", "bader_charge_e": 0.28, "gap_on_a_mesh_that_misses_the_band_edges_eV": 1.92}}, {"height_ang": 3.56, "segregation_energy_eV": {"r2SCAN": -0.004}, "r2SCAN": {"neighbours_ang": "3 Te at 2.592, 2 Zn at 2.625, 1 Zn at 2.635", "bader_charge_e": 0.21, "gap_on_a_mesh_that_misses_the_band_edges_eV": 2.08}}, {"height_ang": -5.38, "segregation_energy_eV": {"r2SCAN": 0.011}, "r2SCAN": {"neighbours_ang": "3 Te at 2.592, 3 Zn at 2.627", "bader_charge_e": 0.21, "gap_on_a_mesh_that_misses_the_band_edges_eV": 2.02}}, {"height_ang": -6.66, "segregation_energy_eV": {"r2SCAN": 0.115}, "r2SCAN": {"neighbours_ang": "1 Te at 2.663, 3 Te at 2.691, 3 Zn at 3.073, 3 Zn at 3.123", "bader_charge_e": 0.29, "gap_on_a_mesh_that_misses_the_band_edges_eV": 1.93}}, {"height_ang": -7.03, "role": "the reference", "stands_at_eV": 0.0, "r2SCAN": {"neighbours_ang": "3 Te at 2.591, 3 Zn at 2.631", "bader_charge_e": 0.21, "gap_on_a_mesh_that_misses_the_band_edges_eV": 2.09}}], "clean_fault_r2SCAN": {"energy_mJ_per_m2": 10.8, "expansion_along_the_normal_ang": 0.017, "volume_for_each_site_ang3": 28.6}, "perfect_crystal_r2SCAN": {"space_group": "F-43m (216)", "unstrained_cell_to_which_the_indices_refer": {"a_ang": 6.114, "b_ang": 6.114, "c_ang": 6.114, "alpha": 90.0, "beta": 90.0, "gamma": 90.0}, "bulk_modulus_at_fixed_shape_and_sites_GPa": 50, "unstrained_gap_eV": 1.8}, "structures_r2SCAN": {"about": "The atoms are those nearest the guest, in Å from it, with z along the fault's normal.", "cell_ang": [[12.97, -7.488, 0.0], [0.0, 14.977, 0.0], [0.0, 0.0, 35.335]], "at_a_height_of_0.05_ang": ["Cu 0.000 0.000 0.000", "Zn 0.000 0.900 2.334", "Te 0.000 0.900 -2.380", "Te -2.191 -0.453 1.320", "Te 2.191 -0.453 1.320", "Zn -2.194 -0.425 -1.426", "Zn 2.194 -0.425 -1.426", "Te 0.000 3.337 1.289", "Zn 0.000 3.386 -1.380", "Te -2.161 -2.916 -2.277", "Te 2.161 -2.916 -2.277", "Zn -2.151 -2.982 2.202", "Zn 2.151 -2.982 2.202", "Te 0.000 -4.182 1.271", "Zn 0.000 -4.164 -1.388"], "at_the_reference": ["Cu 0.000 0.000 0.000", "Te -1.045 -0.603 -2.293", "Te -1.048 1.959 1.333", "Te 1.173 -1.887 1.333", "Zn -1.026 1.977 -1.398", "Zn 1.199 -1.877 -1.398", "Zn 1.196 0.691 2.242", "Te -3.171 -1.831 1.295", "Zn -3.215 -1.856 -1.346", "Zn -1.046 -3.109 2.208", "Zn -3.216 0.649 2.208", "Te 3.326 1.920 1.293", "Te 1.163 3.173 -2.247", "Te 3.329 -0.579 -2.247", "Zn 3.322 1.918 -1.358"]}, "run_times": ["r²SCAN relaxation of the perfect crystal, in the DFT code (2 atoms): 9 s on 8 vCPUs (AMD EPYC).", "r²SCAN relaxation of a fault, with single points of it and of the perfect crystal, in the DFT code, 2 runs (20 to 40 atoms): 104 to 826 s each on 16 vCPUs (Intel Xeon).", "a search of a guest's sites and forms on the learned potential PET-MAD (240 atoms): 181 s on 16 vCPUs (Intel Xeon).", "r²SCAN runs of the wide cell without a guest, in the DFT code, 2 runs (240 atoms): 117 to 395 s each on 16 vCPUs (AMD EPYC, Intel Xeon).", "r²SCAN relaxation and single point of a guest at one site, in the DFT code, 19 runs (241 atoms): 556 to 3,049 s each on 32 vCPUs (AMD EPYC, Intel Xeon).", "r²SCAN relaxation and single point of a guest at one site, in the DFT code (241 atoms): 39 s on one H100.", "HSE06 single points on r²SCAN's structures, in the DFT code (241 atoms): 116 s on one H100.", "PBEsol search for the perfect crystal's volume, in the DFT code (2 atoms): 5 s on 8 vCPUs (AMD EPYC).", "PBEsol single points on r²SCAN's structures, in the DFT code, 2 runs (241 atoms): 16 s each on one H100."]}